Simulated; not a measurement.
{"formula": "CaVF7", "space_group": "P2_1/m", "property": "elastic stiffness", "method": {"name": "r²SCAN, from the stresses under strains of about 1% with the atoms relaxed, at 0 K", "program": "dft", "known_error": "In our tests of r²SCAN on semiconductors and insulators without moments, the bulk modulus was typically 6% from the measured one (167 crystals), and the shear modulus 4%, mostly too high (57)."}, "notes": ["The constants are the independent ones, in Voigt's notation, with x along a and y in the plane of a and b.", "The first three moduli are a polycrystal's, as Hill's means of Reuss's and Voigt's bounds, and they give the sound speeds and the Debye temperature. The hydrostatic bulk modulus is a single crystal's, in the limit of zero pressure. The minimum conductivity is Cahill's estimate of what vibrations alone would carry in the same solid fully disordered, at high temperature, and isn't the crystal's.", "An elastically stable crystal can still have unstable vibrations.", "The remaining notes are on the crystal's structure and ground state.", "The gap of a halide in r²SCAN is typically 25 to 35% too narrow, by our tests."], "caution": "Some of these results are doubtful; see the notes after them.", "values": {"bulk_modulus_GPa": 48.6, "shear_modulus_GPa": 17.2, "young_modulus_GPa": 46.1, "poisson_ratio": 0.34, "elastically_stable": true, "elastic_constants_GPa": {"C11": 49.5, "C12": 37.7, "C13": 38.1, "C22": 77.0, "C23": 56.6, "C33": 133, "C44": 35.1, "C55": 25.4, "C66": 20.1, "C15": 12.1, "C25": -10.3, "C35": 23.5, "C46": -4.5}, "density_g_per_cm3": 3.44, "hydrostatic_bulk_modulus_GPa": 38.9, "bulk_modulus_bounds_GPa": [38.9, 58.2], "shear_modulus_bounds_GPa": [9.8, 24.6], "universal_anisotropy_index": 8.0, "bulk_over_shear_modulus": 2.82, "young_moduli_along_x_y_z_GPa": [16.1, 14.5, 43.6], "linear_compressibilities_along_x_y_z_per_TPa": [27.1, -9.46, 8.07], "longitudinal_sound_speed_km_per_s": 4.56, "transverse_sound_speed_km_per_s": 2.24, "mean_sound_speed_km_per_s": 2.51, "debye_temperature_K": 326, "minimum_lattice_thermal_conductivity_W_per_m_K": 0.96}, "structure": {"cell": {"a": 4.928, "b": 6.145, "c": 7.594, "beta": 109.79}, "sites": [["Ca", "2e", 0.0644, 0.25, 0.3538], ["V", "2e", 0.5268, 0.25, 0.7898], ["F", "2e", 0.2932, 0.25, 0.9162], ["F", "2e", 0.5579, 0.25, 0.5497], ["F", "2e", 0.7847, 0.25, 0.0336], ["F", "4f", 0.214, 0.0518, 0.6427], ["F", "4f", 0.2824, 0.5004, 0.2018]], "relaxed_in": "r²SCAN", "starting_structure": "a guess, made by putting other elements into a known structure and scaling its cell"}, "ground_state": {"method": "r²SCAN", "program": "dft", "energy_above_hull_meV_per_atom": 83, "magnetic_order": "none"}, "notes_on_the_results": {"notes": ["The crystal is so anisotropic that its polycrystal's moduli are only a rough guide.", "The remaining notes are on the crystal's structure and ground state.", "The crystal's relaxation moved far from the starting structure."]}, "run_times": {"this_property": ["r²SCAN relaxation in a fixed cell for the elastic constants, 9 runs (18 atoms, 90 k-points): from 11 s (4 steps) to 20 s (5 steps) on 16 vCPUs (AMD EPYC), summing to 2.4 min."]}}